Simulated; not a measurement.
{"formula": "Y2CoIr3", "space_group": "R-3m", "property": "magnetocrystalline anisotropy and orbital moments", "method": {"name": "r²SCAN with spin–orbit coupling, in the projected form, by second variation, summed by tetrahedra", "program": "dft", "known_error": "On 20 ferromagnetic metals in our tests, given their measured structures and orders, it had the measured easy direction for 16 and the anisotropy constant within a factor of two for 10, but another order can reverse its sign. r²SCAN has no unique form for spins that can tilt. On 60 random magnets with small cells, in the DFT code but with smearing, older PAW data and coarser k-meshes, the spin–orbit part in its multicollinear form, which we trust less, differed from the projected form's by a median of 21%, and had the other sign for 6. In the projected form, second variation came within 10% of self-consistent runs for 56 of the 58 of those that had both."}, "notes": ["With so heavy an element, second variation can be a third off a self-consistent result.", "The anisotropy is for 0 K, and includes the dipolar energy. We haven't tested the orbital moments against measurements.", "The remaining notes are on the crystal's structure and ground state.", "r²SCAN can give a metal moments that are too large, or that the real one lacks, and can choose the wrong order."], "caution": "The crystal's structure or ground state is in some doubt; see the notes after the results.", "structure": {"cell": {"a": 5.405, "c": 12.28}, "sites": [["Y", "6c", 0, 0, 0.3733], ["Co", "3a", 0, 0, 0], ["Ir", "9d", 0.5, 0, 0.5]], "relaxed_in": "r²SCAN", "starting_structure": "a guess, made by putting other elements into another crystal's structure, and relaxing or resizing it with learned potentials"}, "values": {"anisotropy_constant_MJ_per_m3": 3.09, "anisotropy_energy_meV_per_magnetic_atom": 2.0, "easy_axis": "[0.40 0.81 1]", "hard_axis": "a", "direction_is_clear_of_the_k_point_error": true, "orbital_moments_μB": {"spins along [0.40 0.81 1]": {"Y": -0.004, "Co": 0.09, "Ir": 0.023}, "spins along [0.50 1 −0.12]": {"Y": 0.002, "Co": 0.093, "Ir": 0.018}}}, "ground_state": {"method": "r²SCAN", "program": "dft", "energy_above_hull_meV_per_atom": 0, "magnetic_order": "antiferromagnetic"}, "notes_on_the_results": {"notes": ["In the calculated order, spins are opposed in 1/3 of the Co–Co pairs at 5.15 Å and in 2/3 at 5.41 Å. The real crystal's pattern can be another.", "Spin–orbit coupling is added to the collinear state by second variation. In r²SCAN the spin moments within atomic spheres are Co ±1.74; Ir ±0.12 and 0.00 μB.", "The easiest direction is [0.40 0.81 1]. Spins along [0.50 1 −0.12] cost 2.00 meV per magnetic atom more, and along a, the hardest, 3.79. The barrier between the first two is K = 3.09 MJ/m³, to within about 0.31 from the k-points and how they are summed. The order has less symmetry than the crystal, and this is for the domain whose spins are reversed by the shortest step along [1 2 −1] and kept by that along [211].", "In meV per magnetic atom, the energy along [0.50 1 −0.12] less that along [0.40 0.81 1] is made of +2.39 from spin–orbit coupling in second variation with smearing, −0.40 from removing the smearing and +0.01 from the dipolar fields between the atoms (without a sample's shape). Half the change in each element's spin–orbit energy is Y −0.15, Co −0.71, Ir +3.83. That splits what two elements cause together equally between them, and would add up to the first part if second order were exact.", "Orbital moments are means over a site's atoms, projected on orthogonalised (Löwdin) atomic orbitals, in second variation, and positive where parallel to the atom's spin.", "The dipolar part is summed over the spin density of the run without spin–orbit coupling. It leaves out each atom's field on itself, taking an atom to be all the points that lie nearest to it.", "In its projected form, r²SCAN sees the spin density only along the direction that is being tested, so a tilt of the spins away from that direction has no exchange field.", "The finest k-mesh has 5,184 points. The directions' energies are summed on it by tetrahedra, which have no smearing but converge more slowly with the k-mesh. The density, the spin and orbital moments and the elements' shares have a Gaussian smearing of 0.1 eV. The PAW data and the cutoff, of 627 eV, are the defaults of the DFT code.", "The remaining notes are on the crystal's structure and ground state.", "In its magnetic order, a distortion strains the crystal by up to 0.3%, which is averaged out in the structure that is given."]}, "run_times": {"this_property": ["r²SCAN single point (12 atoms, 192 k-points, spin-polarised): 56 s on 8 vCPUs (Intel Xeon).", "NumPy and SciPy, dipolar sum over the spin density: 9 s on 8 vCPUs (Intel Xeon).", "r²SCAN single point with force-theorem magnetic anisotropy, continued from the converged state, 2 runs (12 atoms, 192 k-points, spin-polarised): 9.5 min (1,536-point k-mesh for the non-self-consistent bands) and 25 min (5,184-point k-mesh for the non-self-consistent bands) on 8 vCPUs (Intel Xeon).", "Together these used 4.8 vCPU-hours."]}}